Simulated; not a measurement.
{"formula": "Sc10RuZn3", "space_group": "P6_3/mmc", "property": "magnetic ground state among collinear orders", "method": {"name": "r²SCAN", "program": "dft", "known_error": "On metals with no moment on V to Ni or in an f shell in our tests, it told rightly whether a magnet has a net moment or is an antiferromagnet in 4 of 7, gave moments to 7 of 18 that have no magnetic order, and made weak magnets' moments several times too large. Its competing phases and elements may have used any of our builds. Put on one zero, their energies agreed within 0.13 meV per atom in nine of ten, but about one magnetic run in fifty ended in another state."}, "notes": ["The moments are spins alone, and a site's is that within a sphere whose radius is about 0.4 of its atom's shortest bond.", "A label such as Sc1 counts that element's sites, in the structure's order."], "caution": "Some of these results are doubtful; see the notes after them.", "structure": {"cell": {"a": 8.762, "c": 8.889}, "sites": [["Sc", "2a", 0, 0, 0], ["Sc", "6h", 0.5414, 0.0828, 0.25], ["Sc", "12k", 0.2072, 0.4144, 0.0579], ["Ru", "2c", "1/3", "2/3", 0.25], ["Zn", "6h", 0.8875, 0.775, 0.25]], "relaxed_in": "r²SCAN", "starting_structure": "a guess, made by putting other elements into another crystal's structure, and relaxing or resizing it with learned potentials"}, "values": {"magnetic_order": "ferromagnetic", "kind_of_order_is_decided_in_this_method": false, "net_moment_μB_per_formula_unit": 1.62, "magnetisation_T": 0.064, "site_moments_μB": {"Sc1": 0.1, "Sc2": 0.07, "Sc3": 0.08, "Ru": -0.08}, "spin_polarisation_at_fermi_level_percent": -21, "list_of_orders": [{"order": "parallel spins", "energy_meV_per_magnetic_atom": 0}, {"order": "no moments", "energy_meV_per_magnetic_atom": 1.4}]}, "ground_state": {"method": "r²SCAN", "program": "dft", "energy_above_hull_meV_per_atom": 3}, "notes_on_the_results": {"notes": ["By their coarse meshes of k-points, the list's energies can be several meV off.", "The polarisation is averaged over about 0.1 eV, and is negative since it favours the minority spin.", "The magnetic order is undecided, since the lowest states are too close to rank with confidence. One of them has no moments, and the values are for another. DFT often gives a metal weak moments that the real one lacks, so this one's may not be real.", "No state is clearly lower than this one, of those found from nine collinear starts. The list's distances and energies, per Sc or Ru atom, are from rougher runs with fewer k-points, on the structure relaxed from parallel spins. With the two compared states relaxed and with the full k-points, the best other state lies 1.1 meV per Sc or Ru atom higher. One rougher run, whose opposed spins are slight within the atomic spheres, ended 0.1 meV per Sc or Ru atom below parallel spins, and isn't counted among the other states."]}}